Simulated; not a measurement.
{"formula": "CrPS3", "space_group": "Pnma", "property": "altermagnetism and spin splitting", "method": {"name": "r²SCAN+rVV10", "program": "dft", "known_error": "Its classing of a given order agreed with a second analysis for all 137 antiferromagnets in our tests, so it is as sure as the calculated order and structure."}, "notes": ["In the calculated order, spins are opposed in all of the Cr–Cr pairs at 3.18 Å and in none at 3.36 Å. The real crystal's pattern can be another.", "The remaining notes are on the crystal's structure and ground state.", "Without a U, the gap in r²SCAN+rVV10 of a compound with moments on an open d shell can be several times too narrow.", "r²SCAN+rVV10 can choose the wrong magnetic order, or give one to a crystal that really has none."], "caution": "The crystal's structure or ground state is in some doubt; see the notes after the results.", "values": {"is_altermagnet": false, "largest_spin_moment_within_a_sphere_μB": 2.57, "best_other_order_less_best_altermagnet_meV_per_magnetic_atom": -3.3}, "structure": {"cell": {"a": 8.845, "b": 3.36, "c": 13.14}, "sites": [["Cr", "4c", 0.1365, 0.25, 0.0461], ["P", "4c", 0.0752, 0.25, 0.6438], ["S", "4c", 0.0183, 0.25, 0.8876], ["S", "4c", 0.1757, 0.25, 0.4965], ["S", "4c", 0.2831, 0.25, 0.2049]], "relaxed_in": "r²SCAN+rVV10", "starting_structure": "a guess, made by putting other elements into another crystal's structure, and relaxing or resizing it with learned potentials"}, "ground_state": {"method": "r²SCAN+rVV10", "program": "dft", "energy_above_hull_meV_per_atom": 95, "magnetic_order": "antiferromagnetic"}, "notes_on_the_results": {"notes": ["It isn't an altermagnet, since an inversion takes one spin's atoms to the other's, which makes the two spins' bands the same at every k-point. Of the orders that were searched, the best altermagnet lies 3.3 meV per Cr higher. That compares the best order of each sort on the structure and k-points of the search's rougher runs, and so leaves out what each gains by relaxing.", "The remaining notes are on the crystal's structure and ground state.", "Against the structure on which the magnetic orders were first compared, the lowest one's relaxation strains the crystal by up to 3.0% and shifts atoms by up to 0.09 Å."]}}